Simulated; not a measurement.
{"property": "wetting of a surface by a metal: the energies of its first pseudomorphic layers", "metal": "Rh", "substrate": "Pd(111)", "series": ["Whole layers on Pd(111), by the metal", "Whole layers of Rh, by the substrate"], "slab": "The slab was cut from the bulk crystal, and its lowest 2 atoms are held. Its cell has 8 atoms.", "method": "Plane-wave PAW DFT, with a dipole correction, a 17×17 k-mesh and 0.15 eV of Gaussian smearing, from which the energies are extrapolated to none. r²SCAN+rVV10 (cutoff 450 eV) chose the structures. PBEsol (420 eV), rev-vdW-DF2 (420 eV) and RPBE (420 eV) relaxed those again wherever they give a value, with no wider search. Each of these has its own lattice constant. In the DFT code each final energy had a search for lower electronic states with collinear spins, which doesn't try every magnetic order. There is no spin–orbit, zero-point or thermal term, and no vibrations were calculated. The free atom is in each method's lowest state, which needn't be the real atom's.", "search": "Each layer has one atom in the face's smallest cell. It was relaxed from each deep hollow of the best stack so far. Each method then relaxed the best again from a shifted start with no symmetry, while the other places may be saddles. The buried layer began as the first, with its atom and the substrate's top one swapped. The face's smallest cell allows nothing with a longer period, such as a slightly denser or looser layer, a dislocation, a ripple, or an alloy or antiferromagnetic order within a layer, any of which could lie lower. The clean face is unreconstructed too, which favours wetting where the real one reconstructs.", "definitions": "A layer's energy is the best stack's with it less the best without it, for each atom, over the unstrained bulk metal. If the first is negative, a whole layer is lower than large islands on this bare surface, so the metal wets it in equilibrium. If it's positive, this pseudomorphic layer alone doesn't wet.", "known_errors": "This method missed our own mark against measurements. In r²SCAN+rVV10 the first layer's sign gave the observed growth in 29 of 35 pairs, and wrongly said 'wets' in 1 and 'does not wet' in 5, while guessing that metals alone are wetted gets 29. Most of the latter misses are cobalt's. Real growth needn't be in equilibrium, and no nitride or carbide was among those pairs. On twelve of their own faces, metals' layers, which should be zero, were within 0.04 eV of it (about 1% of their cohesive energies). The smallest cell can hold a layer that isn't stable. Growing a stack layer by layer can miss a lower one. ", "doubts": ["Some of these results are doubtful; see the notes after them."], "layers'_energies_over_the_bulk_metal_eV": {"layer 1": {"r²SCAN+rVV10": 0.4, "PBEsol": 0.48, "rev-vdW-DF2": 0.48, "RPBE": 0.46}, "layer 2": {"r²SCAN+rVV10": 0.03, "PBEsol": -0.01, "rev-vdW-DF2": 0.01, "RPBE": 0.04}, "layer 3": {"r²SCAN+rVV10": 0.07, "PBEsol": -0.03, "rev-vdW-DF2": -0.03, "RPBE": -0.02}}, "agreement_on_the_sign": {"layer 1": "all 4 methods agree", "layer 2": "too close to tell, as a value is within 0.04 eV of zero", "layer 3": "too close to tell, as a value is within 0.04 eV of zero"}, "first_layer's_change_of_the_surface_energy_J_per_m2": {"r²SCAN+rVV10": 0.98, "PBEsol": 1.19, "rev-vdW-DF2": 1.15, "RPBE": 1.07}, "first_layer's_binding_against_free_atoms_eV": {"r²SCAN+rVV10": 5.39, "PBEsol": 6.19, "rev-vdW-DF2": 5.64, "RPBE": 4.53}, "first_layer_buried_under_the_substrate's_top_layer_over_lying_on_it_eV": {"r²SCAN+rVV10": -0.26, "PBEsol": -0.31, "rev-vdW-DF2": -0.3, "RPBE": -0.27}, "free_atom's_unpaired_electrons": {"r²SCAN+rVV10": 3.0, "PBEsol": 3.0, "rev-vdW-DF2": 3.0, "RPBE": 3.0}, "bulk_metal_cohesive_energy_eV": {"r²SCAN+rVV10": 5.79, "PBEsol": 6.68, "rev-vdW-DF2": 6.11, "RPBE": 4.99}, "in_r²SCAN+rVV10": {"surface_cell_ang": [[2.751, 0.0], [1.375, 2.382]], "bulk_metal": "fcc, with a = 3.788 Å", "principal_strains_of_the_layers_percent": {"against its own fcc (111)": [2.7, 2.7]}, "clean_slab": {"work_function_eV": 5.26}, "with 1 layer": {"neighbours_beneath_from_the_first_layer_up": ["3 Pd at 2.69 Å, and straight above Pd at a depth of 6.70 Å"], "top_layer's_other_places_over_this_one_eV": {"3 Pd at 2.70 Å, and straight above Pd at a depth of 4.45 Å": 0.04}, "bader_charges_from_the_first_layer_up_e": [0.01], "Hirshfeld_moments_from_the_first_layer_up_muB": [1.29], "top_layer's_d_band_centre_within_-10_to_8_eV_of_the_Fermi_level_eV": -1.74, "work_function_eV": 5.22, "atoms_ang": ["Pd 1.376 0.794 2.000", "Pd 2.751 1.588 4.246", "Pd 0.000 0.000 6.486", "Pd 1.376 0.794 8.735", "Pd 2.752 1.588 10.986", "Pd 0.001 0.000 13.242", "Pd 1.377 0.794 15.505", "Pd 2.753 1.587 17.767", "Rh 4.129 2.381 19.938"]}, "with 2 layers": {"neighbours_beneath_from_the_first_layer_up": ["3 Pd at 2.73 Å, and straight above Pd at a depth of 6.74 Å", "3 Rh at 2.64 Å, and straight above Pd at a depth of 4.32 Å"], "top_layer's_other_places_over_this_one_eV": {"3 Rh at 2.64 Å, and straight above Pd at a depth of 6.59 Å": 0.0}, "bader_charges_from_the_first_layer_up_e": [0.08, -0.03], "Hirshfeld_moments_from_the_first_layer_up_muB": [1.33, 1.26], "top_layer's_d_band_centre_within_-10_to_8_eV_of_the_Fermi_level_eV": -1.83, "work_function_eV": 5.02, "atoms_ang": ["Pd 1.376 0.794 2.000", "Pd 2.751 1.588 4.246", "Pd 0.001 -0.001 6.486", "Pd 1.377 0.792 8.736", "Pd 2.753 1.585 10.986", "Pd 0.002 -0.004 13.238", "Pd 1.378 0.789 15.498", "Pd 2.754 1.582 17.766", "Rh 4.130 2.376 19.981", "Rh 6.880 3.964 22.087"]}, "with 3 layers": {"neighbours_beneath_from_the_first_layer_up": ["3 Pd at 2.73 Å, and straight above Pd at a depth of 6.73 Å", "3 Rh at 2.63 Å, and straight above Pd at a depth of 4.32 Å", "3 Rh at 2.64 Å, and straight above Pd at a depth of 8.68 Å"], "top_layer's_other_places_over_this_one_eV": {"3 Rh at 2.64 Å, and straight above Rh at a depth of 4.24 Å": 0.02}, "bader_charges_from_the_first_layer_up_e": [0.02, 0.08, -0.06], "Hirshfeld_moments_from_the_first_layer_up_muB": [0.17, -0.15, -0.33], "top_layer's_d_band_centre_within_-10_to_8_eV_of_the_Fermi_level_eV": -1.82, "work_function_eV": 5.07, "atoms_ang": ["Pd 1.376 0.794 2.000", "Pd 2.751 1.588 4.246", "Pd 0.001 -0.001 6.486", "Pd 1.377 0.793 8.736", "Pd 2.753 1.586 10.986", "Pd 0.002 -0.002 13.239", "Pd 1.378 0.793 15.496", "Pd 2.753 1.588 17.748", "Rh 4.128 2.384 19.967", "Rh 6.879 3.972 22.069", "Rh 9.630 5.561 24.173"]}, "with the buried layer": {"top_atoms_ang": ["Pd 0.010 -0.006 13.254", "Pd 1.385 0.788 15.523", "Rh 2.760 1.583 17.710", "Pd 4.136 2.377 19.916"]}}, "notes_on_the_results": {"doubts": ["The program questioned the state or energy of the stack of 1 in r²SCAN+rVV10 (unconfirmed_state), the stack of 2 in r²SCAN+rVV10 (unconfirmed_state), the stack of 3 in r²SCAN+rVV10 (unconfirmed_state) and the buried layer in r²SCAN+rVV10 (unconfirmed_state).", "The clean slab is magnetic in r²SCAN+rVV10 and RPBE, which may be an artefact, and the energies there include whatever of that magnetism the metal quenches."]}, "run_times": ["r²SCAN+rVV10 relaxation of a bulk metal in the DFT code, 2 runs (1 atoms): 9 s each on 8 vCPUs (AMD EPYC).", "r²SCAN+rVV10 relaxation of a clean slab (8 atoms): 162 s on 16 vCPUs (AMD EPYC).", "r²SCAN+rVV10 relaxation of whole layers, with the search for lower states, in the DFT code, 8 runs (9 to 11 atoms): 330 to 644 s each on 8 vCPUs (AMD EPYC).", "r²SCAN+rVV10 relaxation of whole layers from a shifted start, with no symmetry, in the DFT code, 4 runs (9 to 11 atoms): 87 to 200 s each on 8 vCPUs (AMD EPYC).", "PBEsol relaxation of a bulk metal in the DFT code, 2 runs (1 atoms): 7 to 8 s each on 8 vCPUs (AMD EPYC).", "PBEsol relaxation of a clean slab (8 atoms): 14 s on 16 vCPUs (AMD EPYC).", "PBEsol relaxation of whole layers, with the search for lower states, in the DFT code, 4 runs (9 to 11 atoms): 165 to 254 s each on 8 vCPUs (AMD EPYC).", "PBEsol relaxation of whole layers from a shifted start, with no symmetry, in the DFT code, 4 runs (9 to 11 atoms): 27 to 137 s each on 8 vCPUs (AMD EPYC).", "rev-vdW-DF2 relaxation of a bulk metal in the DFT code, 2 runs (1 atoms): 8 to 9 s each on 8 vCPUs (AMD EPYC).", "rev-vdW-DF2 relaxation of a clean slab (8 atoms): 10 s on 16 vCPUs (AMD EPYC).", "rev-vdW-DF2 relaxation of whole layers, with the search for lower states, in the DFT code, 4 runs (9 to 11 atoms): 204 to 271 s each on 8 vCPUs (AMD EPYC).", "rev-vdW-DF2 relaxation of whole layers from a shifted start, with no symmetry, in the DFT code, 4 runs (9 to 11 atoms): 84 to 248 s each on 8 vCPUs (AMD EPYC).", "RPBE relaxation of a bulk metal in the DFT code, 2 runs (1 atoms): 8 to 12 s each on 8 vCPUs (AMD EPYC).", "RPBE relaxation of a clean slab (8 atoms): 8 s on 16 vCPUs (AMD EPYC).", "RPBE relaxation of whole layers, with the search for lower states, in the DFT code, 4 runs (9 to 11 atoms): 128 to 277 s each on 8 vCPUs (AMD EPYC).", "RPBE relaxation of whole layers from a shifted start, with no symmetry, in the DFT code, 4 runs (9 to 11 atoms): 61 to 150 s each on 8 vCPUs (AMD EPYC).", "r²SCAN+rVV10 single point of a clean slab, with the search for lower states, in the DFT code (8 atoms): 124 s on 16 vCPUs (AMD EPYC).", "r²SCAN+rVV10 states of a free atom in the DFT code (1 atoms): 35 s on 8 vCPUs (AMD EPYC).", "PBEsol single point of a clean slab, with the search for lower states, in the DFT code (8 atoms): 56 s on 16 vCPUs (AMD EPYC).", "PBEsol states of a free atom in the DFT code (1 atoms): 15 s on 8 vCPUs (AMD EPYC).", "rev-vdW-DF2 single point of a clean slab, with the search for lower states, in the DFT code (8 atoms): 54 s on 16 vCPUs (AMD EPYC).", "rev-vdW-DF2 states of a free atom in the DFT code (1 atoms): 26 s on 8 vCPUs (AMD EPYC).", "RPBE single point of a clean slab, with the search for lower states, in the DFT code (8 atoms): 65 s on 16 vCPUs (AMD EPYC).", "RPBE states of a free atom in the DFT code (1 atoms): 13 s on 8 vCPUs (AMD EPYC)."]}